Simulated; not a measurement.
{"formula": "BaCu3In3", "space_group": "Pmmn", "property": "orbital make-up of the electronic states", "method": {"name": "r²SCAN, with Löwdin's projections of the states", "program": "our DFT code", "known_error": "In our tests on 61 crystals, our DFT code and VASP agreed within 0.05 eV on a centre and 1 point on a share nine times in ten, but another choice of orbitals often changes a share by 10 to 60% of itself, and typically moves a centre by 0.1 eV, or by 0.3 for an early metal's d and 0.7 for a metal's p."}, "notes": ["Our DFT code projects the states on free atoms' orbitals, made orthogonal by Löwdin's method, and our own script averages over energy, so counts and shares are approximate.", "A shell's centre is the mean energy of the middle 80% of its filled states, over all its element's atoms, and its marks are the means around their 10% and 90% points. Its count includes its share of the bonds, so a formally empty shell has one too.", "Energies are from the Fermi level, and states are counted down to −12 eV, or −17 for Ba 5p, In 5s and In 5p. A shell may have gaps between its marks, so its centre is a mean and needn't be a level. Weight in a distant band can pull a mark far out, and the centre too.", "Densities of states are of both spins, and are converged to about 5%, except beside narrow peaks and in dips. Those at the Fermi level are averaged over about 0.1 eV, so beside a steep edge they take in its tail.", "The rest of the states lies in shells that aren't named, such as most elements' outer s, or in no orbital, as between the atoms. Most metals' empty p shells aren't projected on, so their neighbours' counts and shares take in part of that weight.", "The empty d shell of Ba is projected on for the shares, and not for the counts.", "The d shell of Ba is wide enough to take in part of the neighbours' states, so its weight at the Fermi level can be too high.", "These states are calculated without spin–orbit coupling, which would split Ba 5p and In 5p."], "values": {"filled_shells": {"Ba 5p": {"electrons_per_atom": 5.9, "centre_eV": -13.49, "lower_mark_eV": -13.6, "upper_mark_eV": -12.4}, "Cu 3d": {"electrons_per_atom": 9.8, "centre_eV": -2.99, "lower_mark_eV": -3.6, "upper_mark_eV": -2.3}, "In 5s": {"electrons_per_atom": 1.3, "centre_eV": -5.4, "lower_mark_eV": -8.2, "upper_mark_eV": -1.4}, "In 5p": {"electrons_per_atom": 2.5, "centre_eV": -2.74, "lower_mark_eV": -7.1, "upper_mark_eV": -0.4}}, "states_at_the_fermi_level_per_eV_per_atom": 0.35, "mean_states_per_eV_per_atom_in_ranges_from_the_fermi_level": {"−1.5 to 0 eV": 0.45, "−0.3 to 0 eV": 0.38, "0 to 0.3 eV": 0.31, "0 to 1.5 eV": 0.32}, "shares_at_the_fermi_level_percent": {"In 5p": 52, "Ba 5d": 19, "Cu 3d": 10, "In 5s": 7, "the rest": 12}, "states_at_the_fermi_level_per_eV_per_atom_of_its_element": {"Ba 5d": 0.46, "Cu 3d": 0.085, "In 5s": 0.057, "In 5p": 0.42}}, "structure": {"origin_choice": 2, "cell": {"a": 4.418, "b": 7.678, "c": 8.78}, "sites": [["Ba", "2a", 0.25, 0.25, 0.2297], ["Cu", "2b", 0.25, 0.75, 0.4494], ["Cu", "4e", 0.25, 0.0271, 0.9277], ["In", "2b", 0.25, 0.75, 0.1302], ["In", "4e", 0.25, 0.0572, 0.6194]], "relaxed_in": "r²SCAN", "starting_structure": "a guess, made by putting other elements into a structure that a learned potential had relaxed, and scaling its cell"}, "ground_state": {"method": "r²SCAN", "program": "our DFT code", "energy_above_hull_meV_per_atom": 114, "magnetic_order": "none"}, "notes_on_the_results": {"notes": ["Within 1.5 eV of the Fermi level the density of states, per eV and atom and averaged over about 0.1 eV, is highest (0.53) at −0.90 eV. Within 1.5 eV of the Fermi level it is lowest (0.21) at the upper end of that range."]}, "run_times": {"this_property": ["Our DFT code, r²SCAN single point with density of states, 2 runs (14 atoms, 160 k-points, 1,080-point k-mesh for the density of states): 35 to 73 s each on 16 vCPUs.", "Of these, the runs added for the analysis of the shells (methods run: r²SCAN) used 19 vCPU-minutes.", "Of these, the runs added for the analysis of the Fermi level (methods run: r²SCAN) used 9.3 vCPU-minutes.", "A calculation may also rest on runs that weren't added for it."]}}